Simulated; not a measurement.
{"property": "local vibrational modes of a defect", "host": "β-Ga₂O₃", "formula": "Ga2O3", "defect": "Be on a site of Ga paired with an interstitial Li", "symbol": "Be_Ga–Li_i", "charge": "0", "space_group_of_the_host": "C2/m", "series": ["Local modes of Be on a site of Ga paired with another defect, in β-Ga₂O₃", "Local modes of Be_Ga–Li_i in β-Ga₂O₃, by charge", "Local modes of Be_Ga–Li_i(0) across hosts"], "method": "Every value is calculated by DFT, and not measured, in the plane-wave PAW program VASP 6.6.1, and is in the meta-GGA r²SCAN unless it's under another method's name. The cell has 80 sites, on the lattice of r²SCAN in our DFT code, with one mean-value k-point, a cutoff of 500 eV and the PAW files Be, Ga_d_GW, Li_sv_GW and O_GW_new. Each run began with a rough one in PBEsol. The form and spin that it starts from were the lowest at this charge in HSE06, in a search of many sites, shapes and spins in our DFT code, on an earlier build, in which this charge is stable for some Fermi levels. That leaves out states whose carrier spreads into the host's bands. Such a search misses a lower form in about 4% of cases. r²SCAN relaxed that start, and moved each light atom (Be#2 and Li#1) by ±0.02 Å along three axes. The other force constants began as the perfect supercell's in r²SCAN, with guessed springs for new bonds. Those that a local mode needs were then calculated, by further moves along it, until at least 95% of it lay along calculated moves. That analysis is by our own code. To compare methods, the screened hybrid HSE06 and the GGAs PBEsol and RPBE were each set to relax the defect in that cell, and to move it there along the highest of those modes, up to three (only the highest of a degenerate set), allowing for a small change in their shape. All keep that one lattice. Each method's own would change its values. There is no dispersion term, spin–orbit coupling, temperature or zero-point expansion of the lattice.", "lab_check": "For modes of heavier atoms, r²SCAN passed a check against 45 measured lines in semiconductors, with none in an oxide. It found no mode for one. Its harmonic values of the rest were 2.0% off on average and 9% at worst, and its changes between defects in one host were 8% off, with the right sign in 269 of the 270 that were over 3%. HSE06 was about 2% off, and PBEsol and RPBE 3 to 4% too low. Over both H and heavier atoms, 45 isotope shifts were 4.6% off. Most of the measured lines were read in abstracts, reviews and tables, and no mode in a gap of the host's bands was among them.", "known_error": "In 95 defects in oxides, nitrides and other crystals with wide gaps, a cell of about twice this size changed local modes by 0.5% on average and 2.6% at most, but for one that relaxed otherwise. A 2×2×2 k-mesh changed those of about 120 defects by 0.2% on average and 3% at most. Harder PAW files at 950 eV changed 115 defects' modes by 0.5% on average and 7% at most. Moving every atom changed three defects' by at most 0.2%. A mode near a band's edge can count as local in one cell and not in another, and one can be missed if it's weakly localised, above all in a gap, or if it lies mostly on a displaced neighbour. Under 1,000 cm⁻¹ HSE06's values, which come from its forces, are now and then rough. ", "definitions": "A local mode here lies outside the perfect crystal's phonon bands (over 1% above their top, or in a gap and 2.5% clear of them), and has at least 30% of its kinetic energy on the light atoms and their neighbours. The defect's other atoms may have modes of their own, which are given apart, and only where they were calculated and lie over 2% above the bands. The point group is that of the atoms within about 3 Å of the defect, to 0.05 Å. Modes that it makes degenerate are given as one, at their mean, since the cell's shape and its k-points can split them, and can lower the point group too. Wavenumbers are harmonic unless they're called anharmonic, and are for each element's commonest isotope. Whether a mode shows in infrared absorption or Raman scattering isn't calculated. A light atom's force constants and own wavenumbers are with every other atom held, along its three principal axes, and aren't lines of a spectrum. Its quartiles are those of the wavenumbers among which its kinetic energy along that axis is shared once all atoms move. Inside the host's bands these are rough, since they rest mostly on the perfect crystal's force constants, and are no sharp lines. A small v is a vacancy.", "structure_in_r²SCAN": {"shape": "One Li lies between the sites, with 4 O at 1.78 to 1.93 Å, 1 Ga at 2.25 Å and 1 Be at 2.26 Å. One Be lies 0.69 Å from a 4-fold site of Ga, with 3 O at 1.55 to 1.59 Å and 1 Li at 2.26 Å. Those two atoms are 2.26 Å apart.", "point_group": "Cs", "atoms_Å": {"Li#1": "0.000 0.000 0.000", "Be#2": "-2.242 0.004 -0.266", "O#3": "-2.662 1.394 -0.815", "O#4": "-2.660 -1.385 -0.819", "O#5": "-1.402 0.004 1.090", "O#6": "-0.174 0.005 -1.895", "O#7": "1.267 -1.451 -0.029", "O#8": "1.260 1.460 -0.025", "Ga#9": "1.769 0.002 -1.393"}, "largest_force_left_eV/Å": 0.008}, "electrons_in_r²SCAN": {"net_spin_μB": 0, "least_gap_within_one_spin_at_the_k_point_eV": 4.01, "energies_of_other_net_spins_above_it_unrelaxed_eV": {"2 μB": 3.99}}, "top_of_the_host's_phonon_bands_in_r²SCAN": "809 cm⁻¹, from the force constants of a perfect cell of 170 sites. Those lack the long-range field of the longest longitudinal optical waves, which may lie higher, or in a gap. Without that field a gap among the optical bands can also close, and a mode in it then isn't listed.", "local_modes": [{"r²SCAN_wavenumber_cm⁻¹": 978, "degeneracy": 1, "lies": "21% above the host's phonon bands", "shares_of_its_kinetic_energy": {"Be#2": 0.71, "O#3": 0.13, "O#4": 0.13}, "moves_for_a_longest_of_1": {"Be#2": "0.00 -1.00 0.00", "O#3": "-0.02 0.31 -0.08", "O#4": "0.03 0.31 0.08", "O#5": "0.00 0.07 0.00"}, "changes_of_bonds_with_those_moves": {"Be#2–O#4": -1.21, "Be#2–O#3": 1.21}, "by_method_cm⁻¹": {"r²SCAN": 978, "HSE06": 983, "PBEsol": 972, "RPBE": 993}, "methods'_range_as_%_of_their_mean": 2.2}, {"r²SCAN_wavenumber_cm⁻¹": 901, "degeneracy": 1, "lies": "11% above the host's phonon bands", "motion": "It's shared by Li#1 and Be#2.", "shares_of_its_kinetic_energy": {"Be#2": 0.5, "Li#1": 0.23, "O#5": 0.08, "O#3": 0.05, "O#4": 0.05}, "moves_for_a_longest_of_1": {"Li#1": "0.67 -0.01 -0.37", "Be#2": "-0.67 0.00 -0.74", "O#3": "0.11 -0.19 0.11", "O#4": "0.10 0.20 0.11", "O#5": "0.01 0.00 0.31", "O#6": "-0.01 0.00 0.05", "O#7": "-0.03 0.03 0.03"}, "changes_of_bonds_with_those_moves": {"Be#2–O#4": -0.69, "Be#2–O#3": -0.68, "Be#2–O#5": 1.25, "Li#1–Be#2": 1.38, "Li#1–O#5": 0.94, "Li#1–O#6": -0.36, "Li#1–O#7": -0.49, "Li#1–O#8": -0.47, "Li#1–Ga#9": -0.77}, "isotopes_in_r²SCAN": [{"change": "⁶Li in place of ⁷Li at Li#1", "wavenumber_cm⁻¹": 927, "shift_cm⁻¹": 25.1}], "by_method_cm⁻¹": {"r²SCAN": 901, "HSE06": 904, "PBEsol": 891, "RPBE": 916}, "methods'_range_as_%_of_their_mean": 2.8}], "light_atoms_in_r²SCAN": [{"atom": "Be#2", "neighbours_Å": {"O#4": 1.552, "O#3": 1.552, "O#5": 1.595, "Li#1": 2.258}, "principal_axes": [{"axis": "0.00 1.00 0.00", "force_constant_eV/Å²": 24.6, "own_wavenumber_cm⁻¹": 861, "quartiles_cm⁻¹": [640, 980, 980]}, {"axis": "-0.68 0.00 -0.74", "force_constant_eV/Å²": 19.8, "own_wavenumber_cm⁻¹": 774, "quartiles_cm⁻¹": [660, 900, 900]}, {"axis": "0.74 0.00 -0.68", "force_constant_eV/Å²": 5.86, "own_wavenumber_cm⁻¹": 421, "quartiles_cm⁻¹": [220, 400, 520]}]}, {"atom": "Li#1", "neighbours_Å": {"O#5": 1.775, "O#6": 1.903, "O#7": 1.927, "O#8": 1.929, "Ga#9": 2.251, "Be#2": 2.258}, "principal_axes": [{"axis": "-0.85 0.01 0.52", "force_constant_eV/Å²": 15.9, "own_wavenumber_cm⁻¹": 785, "quartiles_cm⁻¹": [790, 810, 810]}, {"axis": "0.52 -0.02 0.85", "force_constant_eV/Å²": 5.27, "own_wavenumber_cm⁻¹": 452, "quartiles_cm⁻¹": [350, 470, 550]}, {"axis": "-0.02 -1.00 -0.01", "force_constant_eV/Å²": 3.09, "own_wavenumber_cm⁻¹": 346, "quartiles_cm⁻¹": [280, 330, 360]}]}], "bonds_by_method_Å": {"mean from Be#2 to O#4, O#3 and O#5": {"r²SCAN": 1.566, "HSE06": 1.567, "PBEsol": 1.572, "RPBE": 1.567}, "Li#1–O#5": {"r²SCAN": 1.775, "HSE06": 1.78, "PBEsol": 1.78, "RPBE": 1.758}}, "host_crystal": {"primitive_cell_Å": ["0.0000 3.0398 0.0000", "-1.3888 0.0000 5.6410", "6.1283 -1.5199 0.0022"], "supercell_matrices": {"80 sites": [[-1, 1, -1], [2, 0, -1], [-3, -1, -1]]}}, "run_times": ["r²SCAN relaxation, force constants and local modes, in VASP, in the small cell (81 atoms): 3,578 s on 16 vCPUs (Intel Xeon).", "HSE06 relaxation and displacements, in VASP, in the small cell (81 atoms): 3,036 s on 32 vCPUs (AMD EPYC).", "PBEsol relaxation and displacements, in VASP, in the small cell (81 atoms): 613 s on 16 vCPUs (Intel Xeon).", "RPBE relaxation and displacements, in VASP, in the small cell (81 atoms): 453 s on 16 vCPUs (Intel Xeon).", "r²SCAN single point at another spin, in VASP, in the small cell (81 atoms): 279 s on 16 vCPUs (Intel Xeon)."]}